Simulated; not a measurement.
{"property": "local vibrational modes of a defect", "host": "monoclinic HfO₂", "formula": "HfO2", "defect": "S on a site of O paired with Ti on a site of Hf", "symbol": "S_O–Ti_Hf", "charge": "+4", "space_group_of_the_host": "P2_1/c", "series": ["Local modes of S on a site of O paired with another defect, in monoclinic HfO₂", "Local modes of S_O–Ti_Hf in monoclinic HfO₂, by charge", "Local modes of S_O–Ti_Hf(+4) across hosts"], "method": "Every value is calculated by DFT, and not measured, in the plane-wave PAW program VASP 6.6.1, and is in the meta-GGA r²SCAN unless it's under another method's name. The cell has 96 sites, on the lattice of r²SCAN in our DFT code, with one mean-value k-point, a cutoff of 500 eV and the PAW files Hf_sv_GW, O_GW_new, S_GW and Ti_sv_GW. Its charge has a uniform background, and its forces no correction for that. Each run began with a rough one in PBEsol, from neutral atoms, whose mismatch in charge can set off a BRMIX warning there. The form and spin that it starts from were the lowest at this charge in HSE06, in a search of many sites, shapes and spins in our DFT code, on an earlier build, in which this charge is stable for some Fermi levels. That leaves out states whose carrier spreads into the host's bands. Such a search misses a lower form in about 4% of cases. r²SCAN relaxed that start, and moved the light atom (S#1) by ±0.02 Å along three axes. The other force constants began as the perfect supercell's in r²SCAN, with guessed springs for new bonds. Those that a local mode needs were then calculated, by further moves along it, until at least 95% of it lay along calculated moves. That analysis is by our own code. To compare methods, the screened hybrid HSE06 and the GGAs PBEsol and RPBE were each set to relax the defect in that cell, and to move it there along the highest of those modes, up to three (only the highest of a degenerate set), allowing for a small change in their shape. All keep that one lattice. Each method's own would change its values. There is no dispersion term, spin–orbit coupling, temperature or zero-point expansion of the lattice.", "lab_check": "For modes of heavier atoms, r²SCAN passed a check against 45 measured lines in semiconductors, with none in an oxide. It found no mode for one. Its harmonic values of the rest were 2.0% off on average and 9% at worst, and its changes between defects in one host were 8% off, with the right sign in 269 of the 270 that were over 3%. HSE06 was about 2% off, and PBEsol and RPBE 3 to 4% too low. Over both H and heavier atoms, 45 isotope shifts were 4.6% off. Most of the measured lines were read in abstracts, reviews and tables, and no mode in a gap of the host's bands was among them.", "known_error": "In 95 defects in oxides, nitrides and other crystals with wide gaps, a cell of about twice this size changed local modes by 0.5% on average and 2.6% at most, but for one that relaxed otherwise. A 2×2×2 k-mesh changed those of about 120 defects by 0.2% on average and 3% at most. Harder PAW files at 950 eV changed 115 defects' modes by 0.5% on average and 7% at most. Moving every atom changed three defects' by at most 0.2%. A mode near a band's edge can count as local in one cell and not in another, and one can be missed if it's weakly localised, above all in a gap, or if it lies mostly on a displaced neighbour. Under 1,000 cm⁻¹ HSE06's values, which come from its forces, are now and then rough. ", "definitions": "A local mode here lies outside the perfect crystal's phonon bands (over 1% above their top, or in a gap and 2.5% clear of them), and has at least 30% of its kinetic energy on the light atoms and their neighbours. The defect's other atoms may have modes of their own, which are given apart, and only where they were calculated and lie over 2% above the bands. The point group is that of the atoms within about 3 Å of the defect, to 0.05 Å. Modes that it makes degenerate are given as one, at their mean, since the cell's shape and its k-points can split them, and can lower the point group too. Wavenumbers are harmonic unless they're called anharmonic, and are for each element's commonest isotope. Whether a mode shows in infrared absorption or Raman scattering isn't calculated. A light atom's force constants and own wavenumbers are with every other atom held, along its three principal axes, and aren't lines of a spectrum. Its quartiles are those of the wavenumbers among which its kinetic energy along that axis is shared once all atoms move. Inside the host's bands these are rough, since they rest mostly on the perfect crystal's force constants, and are no sharp lines. A small v is a vacancy.", "structure_in_r²SCAN": {"shape": "One Ti lies between the sites, with 5 O at 1.88 to 2.00 Å, 1 S at 2.41 Å and 1 Hf at 2.81 Å. One S lies between the sites, with 2 O at 1.56 to 1.60 Å, 1 Ti at 2.41 Å and 2 Hf at 2.70 to 3.32 Å. A 7-fold site of Hf is empty, 1.40 Å from the Ti and 1.01 Å from the S. A 3-fold site of O is empty, 3.27 Å from the Ti and 1.46 Å from the S. The two empty sites are 2.05 Å apart. Those two atoms are 2.41 Å apart.", "point_group": "C1", "atoms_Å": {"S#1": "0.000 0.000 0.000", "O#2": "-0.339 1.227 0.907", "O#3": "0.078 0.571 -1.490", "Ti#4": "2.334 -0.337 0.483", "Hf#5": "-1.662 -0.574 -2.046", "Hf#6": "-2.093 2.482 0.688"}, "largest_force_left_eV/Å": 0.006}, "electrons_in_r²SCAN": {"net_spin_μB": 0, "least_gap_within_one_spin_at_the_k_point_eV": 3.12, "energies_of_other_net_spins_above_it_unrelaxed_eV": {"2 μB": 3.21}}, "top_of_the_host's_phonon_bands_in_r²SCAN": "820 cm⁻¹, from the force constants of a perfect cell of 144 sites. Those lack the long-range field of the longest longitudinal optical waves, which may lie higher, or in a gap. Without that field a gap among the optical bands can also close, and a mode in it then isn't listed.", "local_modes": [{"r²SCAN_wavenumber_cm⁻¹": 931, "degeneracy": 1, "lies": "13% above the host's phonon bands", "motion": "It mainly stretches O#2–S#1.", "shares_of_its_kinetic_energy": {"O#2": 0.66, "S#1": 0.28}, "moves_for_a_longest_of_1": {"S#1": "0.11 -0.37 -0.25", "O#2": "-0.29 0.78 0.55", "O#3": "0.01 0.04 -0.03"}, "changes_of_bonds_with_those_moves": {"S#1–O#2": 1.46, "S#1–Ti#4": -0.12, "S#1–Hf#5": -0.21, "S#1–Hf#6": 0.4}, "isotopes_in_r²SCAN": [{"change": "³⁴S in place of ³²S at S#1", "wavenumber_cm⁻¹": 923, "shift_cm⁻¹": -7.6}, {"change": "¹⁸O in place of ¹⁶O at O#2", "wavenumber_cm⁻¹": 896, "shift_cm⁻¹": -34.3}], "by_method_cm⁻¹": {"r²SCAN": 931, "HSE06": 966, "PBEsol": 900, "RPBE": 905}, "methods'_range_as_%_of_their_mean": 7.1}, {"r²SCAN_wavenumber_cm⁻¹": 859, "degeneracy": 1, "lies": "5% above the host's phonon bands, but so near them that the longest longitudinal optical waves, which the cell lacks, may reach it", "motion": "It mainly stretches O#3–S#1.", "shares_of_its_kinetic_energy": {"O#3": 0.62, "S#1": 0.26}, "moves_for_a_longest_of_1": {"S#1": "0.00 -0.19 0.41", "O#2": "-0.02 0.06 -0.02", "O#3": "0.16 0.47 -0.87", "Ti#4": "-0.03 -0.03 0.05"}, "changes_of_bonds_with_those_moves": {"S#1–O#3": 1.44, "S#1–Ti#4": -0.12, "S#1–Hf#5": 0.28}, "isotopes_in_r²SCAN": [{"change": "³⁴S in place of ³²S at S#1", "wavenumber_cm⁻¹": 853, "shift_cm⁻¹": -6.4}, {"change": "¹⁸O in place of ¹⁶O at O#3", "wavenumber_cm⁻¹": 831, "shift_cm⁻¹": -28.4}], "by_method_cm⁻¹": {"r²SCAN": 859, "HSE06": 899, "PBEsol": 839, "RPBE": 831}, "methods'_range_as_%_of_their_mean": 8.0}], "light_atoms_in_r²SCAN": [{"atom": "S#1", "neighbours_Å": {"O#2": 1.563, "O#3": 1.597, "Ti#4": 2.407, "Hf#5": 2.698, "Hf#6": 3.319}, "principal_axes": [{"axis": "-0.17 0.62 0.76", "force_constant_eV/Å²": 39.0, "own_wavenumber_cm⁻¹": 576, "quartiles_cm⁻¹": [250, 340, 930]}, {"axis": "-0.31 0.70 -0.64", "force_constant_eV/Å²": 31.0, "own_wavenumber_cm⁻¹": 514, "quartiles_cm⁻¹": [230, 400, 690]}, {"axis": "0.93 0.35 -0.08", "force_constant_eV/Å²": 18.6, "own_wavenumber_cm⁻¹": 398, "quartiles_cm⁻¹": [240, 410, 460]}]}], "bonds_by_method_Å": {"mean from S#1 to O#2 and O#3": {"r²SCAN": 1.58, "HSE06": 1.569, "PBEsol": 1.59, "RPBE": 1.596}}, "host_crystal": {"primitive_cell_Å": ["5.1136 0.0000 -0.0068", "0.0000 5.1816 0.0000", "-0.8647 0.0000 5.2237"], "supercell_matrices": {"96 sites": [[0, 0, -2], [2, 0, 1], [-1, -2, 0]]}}, "run_times": ["r²SCAN relaxation, force constants and local modes, in VASP, in the small cell (96 atoms): 4,037 s on 16 vCPUs (Intel Xeon).", "HSE06 relaxation and displacements, in VASP, in the small cell (96 atoms): 6,897 s on 32 vCPUs (AMD EPYC).", "PBEsol relaxation and displacements, in VASP, in the small cell (96 atoms): 1,818 s on 16 vCPUs (AMD EPYC).", "RPBE relaxation and displacements, in VASP, in the small cell (96 atoms): 997 s on 16 vCPUs (AMD EPYC).", "r²SCAN single point at another spin, in VASP, in the small cell (96 atoms): 213 s on 32 vCPUs (Intel Xeon)."]}